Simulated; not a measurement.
{"material": "R-3m Sb₂Te₃(0001) on Pbca ZnSb(001)", "family": "junctions of semiconductors and insulators", "design": {"substrate": "ZnSb", "film": "Sb2Te3", "fit": 1}, "method": "One abrupt interface between two stoichiometric slabs in vacuum, at 0 K, with the film strained to the substrate. Indices are on the axes of each space group's standard setting. Each crystal was relaxed beforehand in r²SCAN+rVV10 in VASP. The learned potential PET-MAD ranked its faces and endings, and with D3 chose the arrangement, and but for magnetic metals and some other magnets set the film's thinning and inner displacements and each slab's far face, which DFT holds as they are. r²SCAN+rVV10 in our DFT code (PAW, 480 eV, dipole correction) relaxed up to 6 Å on each side of the interface, and the same atoms of each slab alone, for up to three pairs of endings. The values are those of the pair with the highest work of separation less the cost of its two cuts, which is the potential's less what the bare slabs gain in DFT. Band edges are those of the unstrained bulk crystals in HSE06, plus any spin–orbit shift, lined up by the atoms' potentials in each slab's middle, and followed to the interface along any field there. The spin–orbit shifts of Sb₂Te₃ are HSE06's own, on that build. They're how far the whole zone's edges move, against the mean potential, when the coupling is turned on. The spin–orbit shifts of ZnSb are from r²SCAN in VASP.", "check_against_measurements": {"summary": "The valence offsets were compared with published measurements on 103 pairs, whatever face was measured, and the conduction offsets on 40, many of them derived from measured gaps. They were 0.91 and 0.93 eV off (root mean square). Half of the valence offsets were within 0.38 eV, but 19 missed by over 1 eV, and the worst by 3.9 eV. Sorted afterwards, those with a face that is said to be made neutral by a partly filled plane, or with a warning of a field, did no better than predicting no change, and those with a gap of over 6 eV were about 1.2 eV off. The work and the dipole are unchecked. About a fifth of the library was added after this comparison: most of its magnets, ordered alloys and semimetals, every crystal of over 24 atoms, and those with Pr, Nd or a noble gas.", "properties": {"valence offset": {"bar": "missed, with a mean error in a change of 0.92 eV, against a bar of 0.35 and 1.76 for predicting no change", "least_change_taken_as_resolved": "0.95 eV"}, "conduction offset": {"bar": "missed, with a mean error in a change of 0.70 eV, against a bar of 0.35 and 1.42 for predicting no change", "least_change_taken_as_resolved": "0.95 eV"}}}, "known_limit": "Our DFT code often warns that a k-mesh, which is shifted off Γ, lacks the crystal's symmetry. For 107 bulk crystals with that warning, the HSE06 gaps were within 0.1 eV of VASP's. Its effect on the slabs is untested.", "warnings": ["Nothing tests how far the two crystals would react in time, or whether this interface could be grown. Other faces, endings or oxygen contents can give very different values."], "caution": "Some of these results are doubtful; see the notes after them.", "substrate": {"formula": "ZnSb", "space_group": "Pbca", "lattice_lengths_A": [6.194, 7.691, 8.097], "face": "(001)", "cells_in_the_ending": 1, "outer_planes_before_relaxing": "Zn₂Sb₂, Zn₂Sb₂ at 2.0 Å", "on_the_relaxed_bare_face": "each element's outermost atom lies at a depth of 0.0 Å for Sb and 0.9 Å for Zn", "hse06_gap_eV": 0.57, "r2scan_rvv10_gap_without_spin_orbit_coupling_eV": 0.43, "spin_orbit_coupling_included": true, "bare_ionisation_energy_eV": 4.56, "bare_electron_affinity_eV": 3.99}, "film": {"formula": "Sb2Te3", "space_group": "R-3m", "lattice_lengths_A": [4.282, 4.282, 31.137], "face": "(0001)", "cells_in_the_ending": 1, "outer_planes_before_relaxing": "Te, Sb at 1.7 Å", "on_the_relaxed_bare_face": "each element's outermost atom lies at a depth of 0.0 Å for Te and 1.7 Å for Sb", "note": "The lattice lengths are the unstrained crystal's, and the bare levels the strained film's.", "hse06_gap_eV": null, "r2scan_rvv10_gap_without_spin_orbit_coupling_eV": 0.32, "spin_orbit_coupling_included": true, "bare_ionisation_energy_eV": null, "bare_electron_affinity_eV": null}, "fit": "6 cells of Sb₂Te₃(0001) on 2 of ZnSb(001), with [10-10] along [010], in 95.3 Å² and 186 atoms; the film is strained by +3.7% and −3.6% in the plane and +0.0% along its normal", "values": {"valence_offset_eV": null, "conduction_offset_eV": null, "work_of_separation_J_per_m2": 0.25, "shortest_distance_across_A": 2.83, "interface_dipole_eV": 0.01, "alignment": null}, "standard_errors": {}, "definitions": {"valence_offset_eV": "The film's valence edge less the substrate's.", "conduction_offset_eV": "The film's conduction edge less the substrate's.", "work_of_separation_J_per_m2": "The energy to part the interface into two relaxed slabs, with the film still strained.", "shortest_distance_across_A": "The shortest distance between an atom of the substrate and one of the film.", "interface_dipole_eV": "How far joining raises the film's levels against the substrate's, from where a common vacuum level puts them."}, "search": ["the learned potential PET-MAD, with D3's dispersion, relaxed 32 placings, and has a work of separation of 0.33 J/m² for this one", "ZnSb ends, before relaxing and in one cell of its face, in Zn₂Sb₂, Zn₂Sb₂ at 2.0 Å", "Sb₂Te₃ ends, before relaxing and in one cell of its face, in Te, Sb at 1.7 Å"], "other_endings": [], "bonding": "shortest distance across 2.83 Å (Te–Zn, the film's atom first); contacts within 1.17 times their covalent radii and 0.7 Å of both atoms' shortest: Te–Zn 2.1 per nm² at 2.83 Å", "structure": {"cell_A": [[0.0, 7.692, 0.0], [-12.388, 0.0, 0.0], [0.0, 0.0, 67.2]], "symbols": "Zn Zn Sb Sb Sb Sb Zn Zn Zn Zn Sb Sb Sb Sb Zn Zn Zn Zn Sb Sb Sb Sb Zn Zn Zn Zn Sb Sb Sb Sb Zn Zn Zn Zn Sb Sb Sb Sb Zn Zn Zn Zn Sb Sb Sb Sb Zn Zn Zn Zn Sb Sb Sb Sb Zn Zn Zn Zn Sb Sb Sb Sb Zn Zn Zn Zn Sb Sb Sb Sb Zn Zn Zn Zn Sb Sb Sb Sb Zn Zn Zn Zn Sb Sb Sb Sb Zn Zn Zn Zn Sb Sb Sb Sb Zn Zn Te Sb Te Sb Te Te Sb Te Sb Te Te Sb Te Sb Te Te Sb Te Sb Te Te Sb Te Sb Te Te Sb Te Sb Te Te Sb Te Sb Te Te Sb Te Sb Te Te Sb Te Sb Te Te Sb Te Sb Te Te Sb Te Sb Te Te Sb Te Sb Te Te Sb Te Sb Te Te Sb Te Sb Te Te Sb Te Sb Te Te Sb Te Sb Te Te Sb Te Sb Te Te Sb Te Sb Te", "substrate_atoms": 96, "positions_from_the_learned_potential_A": [[-2.89, 6.66, 8.11], [-6.41, 2.82, 8.13], [-2.24, 4.36, 7.16], [-0.87, 0.52, 7.17], [-3.98, 3.23, 9.07], [-5.32, 7.08, 9.07], [-2.47, 1.14, 9.34], [-0.66, 5.0, 9.34], [-5.89, 0.86, 11.18], [-3.4, 4.7, 11.18], [-0.93, 3.23, 11.34], [-2.17, 7.07, 11.34], [-5.31, 4.49, 13.1], [-3.98, 0.64, 13.1], [-0.24, 6.88, 13.24], [-2.86, 3.04, 13.24], [-3.34, 6.88, 15.24], [-5.95, 3.04, 15.24], [-2.22, 4.49, 15.38], [-0.88, 0.64, 15.38], [-3.98, 3.21, 17.15], [-5.31, 7.05, 17.15], [-2.86, 0.81, 17.29], [-0.24, 4.65, 17.29], [-5.95, 0.81, 19.29], [-3.34, 4.65, 19.29], [-0.88, 3.21, 19.43], [-2.22, 7.05, 19.43], [-5.31, 4.49, 21.2], [-3.98, 0.64, 21.2], [-0.24, 6.88, 21.34], [-2.86, 3.04, 21.34], [-3.34, 6.88, 23.34], [-5.95, 3.04, 23.34], [-2.22, 4.49, 23.48], [-0.88, 0.64, 23.48], [-3.99, 3.22, 25.24], [-5.3, 7.06, 25.24], [-2.84, 0.83, 25.41], [-0.24, 4.68, 25.38], [-5.99, 0.93, 27.27], [-3.31, 4.77, 27.28], [-0.93, 3.22, 27.52], [-2.24, 7.14, 27.65], [-5.13, 4.62, 29.23], [-4.17, 0.78, 29.22], [-0.06, 6.82, 29.18], [-2.9, 3.06, 29.41], [-9.09, 6.66, 8.11], [-0.22, 2.82, 8.13], [-8.43, 4.36, 7.16], [-7.07, 0.52, 7.17], [-10.18, 3.23, 9.07], [-11.51, 7.08, 9.07], [-8.66, 1.14, 9.34], [-6.86, 5.0, 9.34], [-12.08, 0.86, 11.18], [-9.6, 4.7, 11.18], [-7.12, 3.23, 11.34], [-8.36, 7.07, 11.34], [-11.51, 4.49, 13.1], [-10.17, 0.64, 13.1], [-6.44, 6.88, 13.24], [-9.05, 3.04, 13.24], [-9.53, 6.88, 15.24], [-12.15, 3.04, 15.24], [-8.41, 4.49, 15.38], [-7.08, 0.64, 15.38], [-10.17, 3.21, 17.15], [-11.51, 7.05, 17.15], [-9.05, 0.81, 17.29], [-6.44, 4.65, 17.29], [-12.15, 0.81, 19.29], [-9.53, 4.65, 19.29], [-7.08, 3.21, 19.43], [-8.41, 7.05, 19.43], [-11.51, 4.49, 21.2], [-10.17, 0.64, 21.2], [-6.44, 6.88, 21.34], [-9.05, 3.04, 21.34], [-9.53, 6.88, 23.34], [-12.15, 3.04, 23.34], [-8.41, 4.49, 23.48], [-7.08, 0.64, 23.48], [-10.18, 3.23, 25.24], [-11.5, 7.07, 25.25], [-9.05, 0.84, 25.38], [-6.45, 4.67, 25.41], [-12.04, 0.93, 27.33], [-9.65, 4.78, 27.33], [-7.05, 3.3, 27.64], [-8.37, 7.07, 27.52], [-11.51, 4.42, 29.28], [-10.17, 0.57, 29.28], [-6.41, 6.91, 29.41], [-9.24, 2.97, 29.17], [-3.62, 3.84, 60.04], [-5.69, 5.17, 58.35], [-3.62, 6.54, 56.37], [-5.69, 0.23, 54.42], [-5.69, 5.38, 52.72], [-3.63, 6.52, 49.68], [-3.63, 3.98, 47.98], [-5.69, 5.31, 46.01], [-3.62, 6.64, 44.04], [-5.69, 0.25, 42.34], [-5.69, 5.24, 39.3], [-3.63, 6.54, 37.6], [-3.64, 4.06, 35.65], [-5.68, 5.49, 33.63], [-3.58, 6.77, 31.95], [-7.75, 3.84, 60.04], [-9.82, 5.17, 58.35], [-7.75, 6.54, 56.37], [-9.82, 0.23, 54.42], [-9.82, 5.38, 52.72], [-7.76, 6.52, 49.68], [-7.76, 3.98, 47.98], [-9.82, 5.31, 46.01], [-7.75, 6.64, 44.04], [-9.82, 0.25, 42.34], [-9.82, 5.24, 39.3], [-7.76, 6.54, 37.6], [-7.76, 4.1, 35.59], [-9.81, 5.35, 33.72], [-7.67, 6.85, 31.86], [-5.68, 7.69, 60.04], [-7.75, 1.32, 58.35], [-5.69, 2.69, 56.37], [-7.75, 4.07, 54.42], [-7.75, 1.53, 52.72], [-5.69, 2.67, 49.68], [-5.69, 0.13, 47.98], [-7.76, 1.47, 46.01], [-5.69, 2.79, 44.04], [-7.75, 4.1, 42.34], [-7.76, 1.39, 39.3], [-5.69, 2.7, 37.6], [-5.67, 0.21, 35.65], [-7.68, 1.61, 33.68], [-5.73, 2.92, 31.95], [-11.88, 3.84, 60.04], [-1.56, 5.17, 58.35], [-11.88, 6.54, 56.37], [-1.56, 0.23, 54.42], [-1.56, 5.38, 52.72], [-11.88, 6.52, 49.68], [-11.88, 3.98, 47.98], [-1.56, 5.31, 46.01], [-11.88, 6.64, 44.04], [-1.56, 0.25, 42.34], [-1.56, 5.24, 39.3], [-11.88, 6.54, 37.6], [-11.84, 4.12, 35.6], [-1.62, 5.45, 33.68], [-12.0, 6.81, 32.02], [-9.81, 7.69, 60.04], [-11.88, 1.32, 58.35], [-9.82, 2.69, 56.37], [-11.88, 4.07, 54.42], [-11.88, 1.53, 52.72], [-9.82, 2.67, 49.68], [-9.82, 0.13, 47.98], [-11.89, 1.47, 46.01], [-9.82, 2.79, 44.04], [-11.88, 4.1, 42.34], [-11.88, 1.39, 39.3], [-9.82, 2.7, 37.6], [-9.86, 0.27, 35.6], [-11.89, 1.51, 33.72], [-9.7, 2.96, 32.02], [-1.56, 7.69, 60.04], [-3.62, 1.32, 58.35], [-1.56, 2.69, 56.37], [-3.62, 4.07, 54.42], [-3.62, 1.53, 52.72], [-1.56, 2.67, 49.68], [-1.56, 0.13, 47.98], [-3.63, 1.47, 46.01], [-1.56, 2.79, 44.04], [-3.62, 4.1, 42.34], [-3.63, 1.39, 39.3], [-1.56, 2.7, 37.6], [-1.56, 0.25, 35.59], [-3.63, 1.65, 33.63], [-1.63, 3.0, 31.86]], "relaxed_positions_A": [[-2.89, 6.66, 8.11], [-6.41, 2.82, 8.13], [-2.24, 4.36, 7.16], [-0.87, 0.52, 7.17], [-3.98, 3.23, 9.07], [-5.32, 7.08, 9.07], [-2.47, 1.14, 9.34], [-0.66, 5.0, 9.34], [-5.89, 0.86, 11.18], [-3.4, 4.7, 11.18], [-0.93, 3.23, 11.34], [-2.17, 7.07, 11.34], [-5.31, 4.49, 13.1], [-3.98, 0.64, 13.1], [-0.24, 6.88, 13.24], [-2.86, 3.04, 13.24], [-3.34, 6.88, 15.24], [-5.95, 3.04, 15.24], [-2.22, 4.49, 15.38], [-0.88, 0.64, 15.38], [-3.98, 3.21, 17.15], [-5.31, 7.05, 17.15], [-2.86, 0.81, 17.29], [-0.24, 4.65, 17.29], [-5.95, 0.81, 19.29], [-3.34, 4.65, 19.29], [-0.88, 3.21, 19.43], [-2.22, 7.05, 19.43], [-5.31, 4.49, 21.2], [-3.98, 0.64, 21.2], [-0.24, 6.88, 21.34], [-2.86, 3.04, 21.34], [-3.34, 6.88, 23.34], [-5.95, 3.04, 23.34], [-2.22, 4.49, 23.48], [-0.88, 0.64, 23.48], [-3.98, 3.2, 25.23], [-5.31, 7.04, 25.23], [-2.83, 0.82, 25.4], [-0.26, 4.67, 25.39], [-5.9, 0.94, 27.26], [-3.4, 4.79, 27.26], [-0.92, 3.26, 27.54], [-2.28, 7.14, 27.59], [-5.16, 4.61, 29.23], [-4.13, 0.77, 29.23], [0.04, 6.75, 28.8], [-2.94, 3.07, 29.34], [-9.09, 6.66, 8.11], [-0.22, 2.82, 8.13], [-8.43, 4.36, 7.16], [-7.07, 0.52, 7.17], [-10.18, 3.23, 9.07], [-11.51, 7.08, 9.07], [-8.66, 1.14, 9.34], [-6.86, 5.0, 9.34], [-12.08, 0.86, 11.18], [-9.6, 4.7, 11.18], [-7.12, 3.23, 11.34], [-8.36, 7.07, 11.34], [-11.51, 4.49, 13.1], [-10.17, 0.64, 13.1], [-6.44, 6.88, 13.24], [-9.05, 3.04, 13.24], [-9.53, 6.88, 15.24], [-12.15, 3.04, 15.24], [-8.41, 4.49, 15.38], [-7.08, 0.64, 15.38], [-10.17, 3.21, 17.15], [-11.51, 7.05, 17.15], [-9.05, 0.81, 17.29], [-6.44, 4.65, 17.29], [-12.15, 0.81, 19.29], [-9.53, 4.65, 19.29], [-7.08, 3.21, 19.43], [-8.41, 7.05, 19.43], [-11.51, 4.49, 21.2], [-10.17, 0.64, 21.2], [-6.44, 6.88, 21.34], [-9.05, 3.04, 21.34], [-9.53, 6.88, 23.34], [-12.15, 3.04, 23.34], [-8.41, 4.49, 23.48], [-7.08, 0.64, 23.48], [-10.18, 3.22, 25.25], [-11.5, 7.07, 25.25], [-9.03, 0.83, 25.39], [-6.46, 4.67, 25.4], [-11.98, 1.03, 27.3], [-9.71, 4.88, 27.3], [-7.02, 3.29, 27.59], [-8.38, 7.11, 27.53], [-11.52, 4.4, 29.36], [-10.16, 0.56, 29.36], [-6.36, 6.92, 29.34], [-9.34, 2.91, 28.8], [-3.61, 3.78, 60.11], [-5.68, 5.11, 58.43], [-3.62, 6.48, 56.45], [-5.68, 0.17, 54.49], [-5.68, 5.32, 52.8], [-3.62, 6.46, 49.76], [-3.62, 3.92, 48.06], [-5.69, 5.25, 46.09], [-3.62, 6.58, 44.11], [-5.68, 0.19, 42.42], [-5.69, 5.18, 39.38], [-3.62, 6.48, 37.68], [-3.64, 4.0, 35.7], [-5.68, 5.43, 33.61], [-3.56, 6.69, 31.98], [-7.74, 3.78, 60.11], [-9.81, 5.11, 58.43], [-7.75, 6.48, 56.45], [-9.81, 0.17, 54.49], [-9.81, 5.32, 52.8], [-7.75, 6.46, 49.76], [-7.75, 3.92, 48.06], [-9.82, 5.25, 46.09], [-7.75, 6.58, 44.11], [-9.81, 0.19, 42.42], [-9.81, 5.18, 39.38], [-7.75, 6.48, 37.68], [-7.74, 4.03, 35.67], [-9.85, 5.28, 33.79], [-7.68, 6.79, 31.85], [-5.68, 7.63, 60.11], [-7.75, 1.27, 58.43], [-5.68, 2.63, 56.45], [-7.75, 4.01, 54.49], [-7.75, 1.47, 52.8], [-5.69, 2.61, 49.76], [-5.69, 0.07, 48.06], [-7.75, 1.41, 46.09], [-5.68, 2.73, 44.11], [-7.75, 4.04, 42.42], [-7.75, 1.33, 39.38], [-5.69, 2.64, 37.68], [-5.66, 0.16, 35.7], [-7.69, 1.52, 33.71], [-5.74, 2.84, 31.98], [-11.87, 3.78, 60.11], [-1.55, 5.11, 58.43], [-11.88, 6.48, 56.45], [-1.55, 0.17, 54.49], [-1.55, 5.32, 52.8], [-11.88, 6.46, 49.76], [-11.88, 3.92, 48.06], [-1.56, 5.25, 46.09], [-11.88, 6.58, 44.11], [-1.55, 0.19, 42.42], [-1.56, 5.18, 39.38], [-11.88, 6.48, 37.68], [-11.85, 4.04, 35.7], [-1.62, 5.37, 33.71], [-11.95, 6.74, 32.09], [-9.81, 7.63, 60.11], [-11.87, 1.27, 58.43], [-9.81, 2.63, 56.45], [-11.88, 4.01, 54.49], [-11.88, 1.47, 52.8], [-9.81, 2.61, 49.76], [-9.82, 0.07, 48.06], [-11.88, 1.41, 46.09], [-9.81, 2.73, 44.11], [-11.88, 4.04, 42.42], [-11.88, 1.33, 39.38], [-9.82, 2.64, 37.68], [-9.85, 0.2, 35.7], [-11.85, 1.44, 33.79], [-9.75, 2.89, 32.09], [-1.55, 7.63, 60.11], [-3.62, 1.27, 58.43], [-1.55, 2.63, 56.45], [-3.62, 4.01, 54.49], [-3.62, 1.47, 52.8], [-1.56, 2.61, 49.76], [-1.56, 0.07, 48.06], [-3.62, 1.41, 46.09], [-1.55, 2.73, 44.11], [-3.62, 4.04, 42.42], [-3.62, 1.33, 39.38], [-1.56, 2.64, 37.68], [-1.57, 0.18, 35.67], [-3.62, 1.58, 33.61], [-1.62, 2.94, 31.85]], "largest_force_eV_per_A": 0.044}, "notes_on_the_results": {"warnings": ["Over the whole zone, and with spin–orbit coupling, HSE06 leaves Sb₂Te₃ next to no gap, so it has no band edges to line up.", "The comparison with measurements had no search of the whole zone, and took every spin–orbit shift from r²SCAN, so it doesn't test how the edges of ZnSb are found here."], "why_null": "Values of hse06_gap_eV, bare_ionisation_energy_eV, bare_electron_affinity_eV, valence_offset_eV, conduction_offset_eV and alignment that aren't known to be sound are left out."}, "run_times": ["structure search with the learned potential PET-MAD and D3 (186 atoms): 268 s on 16 vCPUs (AMD EPYC).", "r²SCAN+rVV10 potentials and edges of a bulk crystal in our DFT code, 2 runs (5 to 16 atoms): 5 to 7 s each on 16 vCPUs (AMD EPYC).", "HSE06 band edges of a bulk crystal in our DFT code, 2 runs (5 to 16 atoms): 10 to 23 s each on 16 vCPUs (AMD EPYC).", "r²SCAN+rVV10 relaxation of a slab in our DFT code, 3 runs (90 to 186 atoms): 41 to 662 s each on 16 vCPUs (AMD EPYC, Intel Xeon).", "r²SCAN+rVV10 single point of a slab in our DFT code, 3 runs (90 to 186 atoms): 46 to 526 s each on 16 vCPUs (AMD EPYC).", "HSE06 band edges of ZnSb, at listed points and over the zone, in our DFT code (16 atoms): 21 s on 16 vCPUs (AMD EPYC).", "HSE06 band edges of Sb₂Te₃, at listed points and over the zone, in our DFT code (5 atoms): 10 s on 16 vCPUs (AMD EPYC).", "HSE06 band edges of Sb₂Te₃ over the zone, without and with spin–orbit coupling, each started from r²SCAN, in our DFT code (5 atoms): 398 s on 16 vCPUs (Intel Xeon)."]}